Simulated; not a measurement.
{"formula": "La6RuTe5", "space_group": "C2/m", "property": "Bader charges", "method": {"name": "r²SCAN+rVV10, with Bader's analysis of the density", "program": "our DFT code", "known_error": "In our tests on over 100 crystals, our DFT code's and VASP's mean charges of an element differed by 0.01 e in the median, and by about 0.3 e at most, in perchlorates, where our DFT code's match a calculation with all the electrons."}, "notes": ["A Bader charge is not an oxidation state: in a salt it's usually smaller, and in an alloy it also counts how the atoms share the space.", "Our own script averages the atoms' charges, and gives any maximum of the density on a bond between two like atoms of a non-metal or metalloid to those atoms.", "Electrons between the atoms, as in an electride, count as an atom's unless the density has a maximum there.", "The values leave out spin–orbit coupling."], "caution": "The crystal's structure or ground state is in some doubt; see the notes after the results.", "values": {"mean_charges_e": {"La": 1.48, "Ru": -2.22, "Te": -1.33}, "mean_basin_volumes_Å3": {"La": 24.6, "Ru": 35.9, "Te": 43.4}}, "structure": {"cell": {"a": 7.93, "b": 13.63, "c": 7.855, "beta": 109.49}, "sites": [["La", "4i", 0.2184, 0, 0.7666], ["La", "8j", 0.2228, 0.1486, 0.2253], ["Ru", "2a", 0, 0, 0], ["Te", "2d", 0, 0.5, 0.5], ["Te", "4g", 0, 0.3351, 0], ["Te", "4h", 0, 0.18, 0.5]], "relaxed_in": "r²SCAN+rVV10", "starting_structure": "a guess, made by putting other elements into another crystal's structure, and relaxing or resizing it with learned potentials"}, "ground_state": {"method": "r²SCAN+rVV10", "program": "our DFT code", "energy_above_hull_meV_per_atom": 0, "magnetic_order": "antiferromagnetic", "kind_of_order_is_decided_in_this_method": false}, "notes_on_the_results": {"notes": ["The remaining notes are on the crystal's structure and ground state.", "The magnetic order is undecided, since the lowest states are too close to rank with confidence. DFT often gives a metal weak moments that the real one lacks, so this one's may not be real."]}, "run_times": {"this_property": ["Our DFT code, r²SCAN+rVV10 single point with Bader charges (24 atoms, 144 k-points, spin-polarised): 3.6 min on 16 vCPUs (AMD EPYC)."]}}